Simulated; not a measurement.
{"formula": "CsAtBr4", "space_group": "C2/c", "property": "effective masses", "method": {"name": "r²SCAN+rVV10 without spin–orbit coupling or phonons, as the bare bands' conductivity masses, averaged over each edge's carriers at 300 K", "program": "The DFT code and BoltzTraP2 26.3.1"}, "notes": ["A carrier's mass is the harmonic mean over directions.", "The distance to the next band is the least at one k-point, among the states within 0.1 eV of the edge.", "Spin–orbit coupling on its heavy atoms can change the masses markedly.", "Coordinates of k are in the reciprocal axes of the conventional cell.", "The remaining notes are on the crystal's structure and ground state.", "Nearly all the compounds of At from which the hull is built are copies of like elements' compounds, so a missing competing phase is likelier than usual.", "Spin–orbit coupling, left out unless a result names it, is strong in At. In our r²SCAN tests it raised four astatides' formation energies by 0.2 eV per At atom, lowered KAtF₄'s by as much, and narrowed the astatides' gaps by up to 0.9 eV.", "The gap of a halide in r²SCAN+rVV10 is typically 25 to 35% too narrow, by our tests.", "With spin–orbit coupling a gap in r²SCAN+rVV10 is usually too narrow, so it needn't be nearer the real one than the gap without."], "caution": "Some of these results are doubtful; see the notes after them.", "structure": {"cell": {"a": 13.254, "b": 6.176, "c": 11.276, "beta": 96.46}, "sites": [["Cs", "4e", 0, 0.2503, 0.25], ["At", "4c", 0.25, 0.25, 0], ["Br", "8f", 0.0461, 0.2462, 0.923], ["Br", "8f", 0.2238, 0.0917, 0.6515]], "relaxed_in": "r²SCAN+rVV10", "starting_structure": "a guess, made by putting other elements into another crystal's structure, with its cell estimated from like compounds, by learned potentials and a fit to DFT's volumes"}, "values": {"electron_mass_mₑ": 2.2, "electron_masses_by_direction_mₑ": {"normal to the bc plane": 1.4, "along b": 2.5, "along c": 4.7}, "electron_density_of_states_mass_mₑ": 6.0, "effective_density_of_conduction_states_at_300_K_per_cm3": 3.7e+20, "conduction_bottom_at": "near k = (0.46, 0.37, 0.14)", "distance_to_the_next_conduction_band_eV": 0.02, "hole_mass_mₑ": 3.3, "hole_masses_by_direction_mₑ": {"at 5° from the normal to the ab plane": 2.1, "at 5° from a": 4.2, "along b": 5.4}, "hole_density_of_states_mass_mₑ": 8.5, "effective_density_of_valence_states_at_300_K_per_cm3": 6.2e+20, "valence_top_at": "near k = (0.46, 0.37, 0.14)", "distance_to_the_next_valence_band_eV": 0.06}, "ground_state": {"method": "r²SCAN+rVV10", "program": "dft", "energy_above_hull_meV_per_atom": 0, "magnetic_order": "none"}, "notes_on_the_results": {"notes": ["With spin–orbit coupling the conduction bottom is at Γ, so the electrons' masses may differ from these.", "With spin–orbit coupling the valence top is at Γ, so the holes' masses may differ from these."], "on_the_method": {"known_error": "We have no test on bands as narrow as its holes', whose masses depend strongly on the functional, and whose real carriers often hop as small polarons."}}, "run_times": {"this_property": ["r²SCAN+rVV10 single point with band energies, 6 runs (12 atoms, 24 k-points): from 19 s (bands at 44 k-points) to 80 s (bands at 261 k-points) on 16 vCPUs (Intel Xeon), summing to 4.7 min.", "r²SCAN+rVV10 single point with band energies (12 atoms, 24 k-points, bands at 2 k-points): 21 s on 4 vCPUs (Intel Xeon).", "BoltzTraP2, band interpolation and Boltzmann transport (12 atoms, 6 bands, 565 irreducible k-points): 18 s on 4 vCPUs (AMD EPYC).", "Together these used 77 vCPU-minutes."]}}